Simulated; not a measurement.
{"film": "amorphous In–Ga–Zn oxide (In:Ga:Zn = 5:1:3)", "defect": "one Cl in place of an O", "method": "Plane-wave PAW DFT in our DFT code, at the one k-point (¼, ¼, ¼) and at the film's own fixed lattice. r²SCAN found the structures, with the middle of a smooth cutoff at 330 eV in the searches and then at 540 eV. HSE06, DD-PBE0 and HISS are single points at those structures, at 510 eV. DD-PBE0 has 1/ε∞ = 0.255 of exact exchange, by the film's calculated ε∞, and HISS is a double range-separated hybrid. An even number of electrons was relaxed without spin, and then tested for a lower magnetic state in r²SCAN, but not in the hybrids. \"HSE06, relaxed\" is no single point, but has each structure converged again in HSE06. At each charge DFT relaxed starting structures about the site. Where a first round of those gave a form of the wanted sort, with an even number of electrons, a learned potential proposed more. The lowest form of that sort was taken, which needn't be the lowest in the cell. Where hops were searched, it then settled, step by step, into any lower minimum that it reaches with its charge kept, either over less than 0.2 eV or, if that minimum is no hop away, by a way no higher than its lowest hop. The film wasn't annealed about it. At +1 it's the ion Cl⁻ at the chosen O's site, or within 2.5 Å of it. At −1, r²SCAN searched for a form that traps two further electrons on metals, of which one lies within 4.2 Å of that site or of the ion. Where there is none, or the level (+1/−1) lies over the conduction edge, it's a shallow donor as far as this search shows, and any such trap is at most metastable. Its starts had the ion at or beside its site, so that form and level are for an ion that has had no time to diffuse away. Parting into a neutral vacancy and a distant ion is often lower, and is estimated apart, where both were calculated. That adds the vacancy's formation energy to that of the added ion that is its cell's lowest in r²SCAN, with no interaction or barrier. Charge 0 wasn't searched, since all three traps of one electron that we tested gave it to the band in a larger cell. A hop moves the defect by over 1.5 Å, or changes which anions are bonded to each other. It keeps its charge all the way, and in r²SCAN has a barrier back of at least 0.15 eV. Ways on which the charge leaves for a band weren't aimed at, and don't count. A move of under 2.5 Å counts only if the ion both loses a metal and gains one. Changing places with an O was hardly searched. A hop may only cross the void that it's in, and leaving that can take several times as much, so the lowest doesn't show how mobile it is. Its hops were aimed at places between the film's atoms. Most leave its own site vacant, though an O may move in. Those by way of a second vacancy, which may be far lower, weren't searched. A hop's barrier is r²SCAN's highest saddle over the start, with no zero-point energy or correction for images. Where it has several, those within 0.1 eV of that one were tested too, and some lower ones, as where its prefactor is large. Its rate adds the waiting time over any of them that lengthens the wait by a quarter or more in some method. An untested one may still be the slowest. A rate is along that one way, and counts no time in any minimum but the start. A hop's end may fall further. A single hop may be undone, so these aren't the activation energies of diffusion. Rates are from harmonic transition-state theory with quantum modes and no thermal expansion, times Skodje and Truhlar's tunnelling factor for a parabolic barrier. A prefactor is one saddle's rate divided by exp(−barrier/kT), so it includes the zero-point energy, which the barrier leaves out. Every method's rate has r²SCAN's prefactor, in which any other mode within 15 cm⁻¹ of zero counts as 15. A hop is a site's lowest of its sort in r²SCAN, even where the defect would sooner ionise. A site has no value where none of that sort was converged, and may have none where its search suggests a lower one, so those that have one needn't be typical. Nor has it one in a method in which the hop is shallow, with a filled level at its start or a counted saddle over the conduction edge or within 0.3 eV of it. Of a site's hops that end with the same sort of bonds among anions, only the lowest counts, and none does where a lower way was left unjoined. Two sites that lead to one form and hop count once. Each quantity is over the sites that have it in all the methods shown, if there are at least four, and a method that lacks over a fifth of its sites isn't shown. Any groups are by the metals about the defect's anion at the start.", "film's_making": "The film is modelled by 6 cubic, periodic and stoichiometric cells of 168 atoms, with no surface and no hydrogen of their own. A learned potential cooled each from a melt, at 10 K/ps from 1,900 to 700 K, at no pressure. 2 more of this film's cells were dropped for beginning to crystallise. r²SCAN relaxed the cells to zero pressure, though a cube keeps a shear stress of about 1 GPa, and aged them: it put a vacancy (neutral, and +2) or a proton at each O, or a hydride beside each metal atom, relaxed, undid that and relaxed again, and kept any form that was over 0.04 eV lower with no O–O or metal–metal bond. A wider search can still find lower ones. A sputtered or ALD film isn't made so, and its structure may differ.", "known_errors": {"hops": "At 14 sites of seven such defects in two compositions, r²SCAN's search was repeated with about twice the starts and paths. Two, of F and Cl in an O's place, found lower starts and hadn't ended. Of the others' 14 lowest barriers, eight stayed within 0.05 eV, and six fell, by 3 to 23%, so a lower hop is often missed. Converged again in cells four times as large, in r²SCAN at the lower cutoff, 13 barriers moved by 0.06 eV (root mean square; 4% of their mean), and one of them by about 20%. Another, which moves 26 atoms, didn't converge there. At the same structures, 94 r²SCAN barriers, none of them O₂'s, differed in VASP by 0.05 eV (root mean square; 4% of their mean), and the oxide ion's by 9%. Against the RPA at the same structures, 131 barriers of F, Cl, N₂ and the oxide ion differed by 8% in r²SCAN, 4% in HSE06, 5% in DD-PBE0 and 14% in HISS (root mean squares, over their mean of 1.3 eV). These defects' prefactors weren't tested, and nor was the harmonic approximation."}, "lab_check": {"hops": "We know of no measured barrier or rate that is surely this defect's, so these values are unchecked."}, "density_g/cm³": 6.31, "sites": "6 in 6 cells, each an O that was chosen at random, apart from its cell's others", "sites_at_which_a_hop_was_found,_by_charge": {"+1": 6}, "the barrier of the lowest hop found at charge +1 (Cl moves to another place), in eV": {"sites": 6, "mean": {"r²SCAN": 1.26, "HSE06": 1.26, "DD-PBE0": 1.26, "HISS": 1.26, "HSE06, relaxed": 1.27}, "standard_deviation": {"r²SCAN": 0.63, "HSE06": 0.71, "DD-PBE0": 0.71, "HISS": 0.85, "HSE06, relaxed": 0.7}, "least": {"r²SCAN": 0.39, "HSE06": 0.32, "DD-PBE0": 0.32, "HISS": 0.19, "HSE06, relaxed": 0.33}, "most": {"r²SCAN": 2.16, "HSE06": 2.41, "DD-PBE0": 2.42, "HISS": 2.76, "HSE06, relaxed": 2.41}}, "log10 of the rate per second of the lowest hop found at charge +1 (Cl moves to another place), at 100 °C": {"sites": 6, "mean": {"r²SCAN": -4.3, "HSE06": -4.3, "DD-PBE0": -4.4, "HISS": -4.4, "HSE06, relaxed": -4.5}, "standard_deviation": {"r²SCAN": 8.6, "HSE06": 9.7, "DD-PBE0": 9.7, "HISS": 11.5, "HSE06, relaxed": 9.5}}, "log10 of the rate per second of the lowest hop found at charge +1 (Cl moves to another place), at 250 °C": {"sites": 6, "mean": {"r²SCAN": 0.6, "HSE06": 0.6, "DD-PBE0": 0.6, "HISS": 0.6, "HSE06, relaxed": 0.5}, "standard_deviation": {"r²SCAN": 6.2, "HSE06": 7.0, "DD-PBE0": 7.0, "HISS": 8.3, "HSE06, relaxed": 6.9}}, "log10 of the rate per second of the lowest hop found at charge +1 (Cl moves to another place), at 400 °C": {"sites": 6, "mean": {"r²SCAN": 3.3, "HSE06": 3.3, "DD-PBE0": 3.3, "HISS": 3.3, "HSE06, relaxed": 3.2}, "standard_deviation": {"r²SCAN": 4.9, "HSE06": 5.5, "DD-PBE0": 5.5, "HISS": 6.5, "HSE06, relaxed": 5.4}}}